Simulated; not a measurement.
{"material": "amorphous As₂₇Ge₉Te₆₄", "family": "chalcogenide glasses", "design": {"Ge": 9, "As": 27, "Sb": 0, "Si": 0, "Ga": 0, "chalcogens": {"Te": 100}}, "nominal_atomic_percent": {"As": 27, "Ge": 9, "Te": 64.0}, "method": "One small cell of this glass, which a learned potential quenched from the melt. r²SCAN-D3 in the DFT code relaxed the atoms without spin, in a cell whose volume the potential had set, and HSE06 was run on the result. A gap lies between a cell's highest filled and lowest empty levels at Γ. The gap without tail states leaves about four orbitals per hundred atoms out of each band. The formation energy is from the elements' crystals, with no correction. The quench is many orders of magnitude faster than any real melt's, and the glass has no hydrogen or pores, so a deposited film may be denser or lighter. This composition may crystallise or unmix when it is really melted. In tests r²SCAN-D3 lowered the potential's resting cells by 20 to 75 meV/atom, so the potential's structures are approximate.", "check_against_measurements": "None of these values has been checked against measurements.", "atoms_in_the_cell": {"As": 22, "Ge": 8, "Te": 52}, "shows_crystalline_order": false, "formation_energy_ev_per_atom": 0.094, "r2scan_gap_ev": 0.392, "r2scan_gap_without_tail_states_ev": 0.96, "hse06_gap_ev": 0.56, "hse06_gap_without_tail_states_ev": 1.285, "relaxation": {"converged": true, "steps": 16, "energy_change_ev": -2.127, "largest_force_left_ev_per_angstrom": 0.042}, "structure_from_the_learned_potential": {"cubic_cell_side_angstrom": 14.01, "positions_angstrom": {"As": [[9.161, 10.064, 3.631], [2.912, 11.308, 1.453], [2.273, 7.15, 7.27], [1.546, 13.167, 10.889], [6.853, 10.166, 7.408], [9.241, 12.116, 5.058], [6.499, 3.307, 8.066], [5.683, 11.017, 3.535], [12.753, 3.129, 11.522], [0.965, 12.612, 0.621], [9.651, 13.749, 3.209], [2.154, 9.959, 10.326], [3.989, 11.767, 13.22], [12.364, 11.648, 9.705], [0.97, 8.468, 0.441], [13.089, 13.832, 3.114], [13.162, 13.394, 11.459], [13.015, 1.302, 9.887], [1.791, 5.262, 2.195], [7.61, 11.055, 1.948], [7.218, 5.639, 8.814], [2.527, 13.788, 13.065]], "Ge": [[10.325, 3.151, 8.192], [13.56, 8.285, 4.819], [3.714, 12.53, 7.37], [10.02, 10.452, 9.615], [7.739, 11.666, 12.365], [6.858, 11.84, 5.54], [0.117, 4.74, 0.388], [6.976, 8.891, 0.841]], "Te": [[4.378, 2.605, 3.898], [0.53, 3.774, 3.96], [9.167, 1.278, 13.169], [7.213, 5.472, 3.07], [7.004, 1.934, 10.266], [1.135, 1.378, 2.672], [13.599, 6.822, 12.929], [10.308, 0.987, 9.716], [4.309, 11.47, 9.715], [11.931, 7.003, 3.197], [3.706, 3.623, 1.38], [7.779, 2.863, 1.01], [5.733, 13.946, 6.492], [1.113, 3.045, 12.683], [0.732, 12.274, 4.603], [9.359, 9.286, 7.336], [11.533, 10.578, 2.609], [4.683, 4.991, 5.276], [8.042, 12.201, 9.848], [5.498, 8.343, 6.063], [13.652, 7.022, 7.086], [6.08, 13.329, 13.502], [0.253, 10.623, 13.031], [11.392, 1.18, 4.642], [12.812, 3.262, 7.368], [9.745, 5.325, 9.476], [11.749, 3.954, 1.228], [2.159, 1.43, 9.631], [10.142, 12.114, 13.366], [12.575, 10.707, 5.479], [11.609, 13.187, 7.739], [10.719, 5.474, 5.137], [13.457, 4.849, 9.645], [8.738, 6.996, 1.242], [0.412, 10.51, 8.411], [7.421, 1.129, 3.158], [4.944, 3.351, 11.49], [6.208, 5.791, 11.272], [8.488, 2.64, 6.446], [2.852, 4.574, 7.345], [1.706, 0.21, 7.135], [4.155, 13.097, 2.902], [1.886, 8.337, 3.79], [4.695, 7.956, 1.738], [6.68, 9.273, 12.295], [10.682, 9.424, 13.822], [8.193, 6.771, 5.364], [2.8, 7.448, 9.843], [10.267, 8.376, 11.204], [11.71, 1.316, 0.379], [3.239, 10.336, 5.927], [3.308, 7.833, 13.35]]}}, "structure_relaxed_by_dft": {"cubic_cell_side_angstrom": 14.01, "positions_angstrom": {"As": [[9.215, 10.111, 3.564], [3.131, 11.096, 1.308], [2.355, 7.115, 7.132], [1.399, 12.922, 11.031], [7.03, 9.933, 7.481], [9.207, 12.171, 4.953], [6.656, 3.386, 8.215], [5.614, 10.575, 3.727], [12.839, 3.18, 11.495], [1.108, 12.419, 0.766], [9.348, 13.8, 3.09], [2.386, 9.987, 10.224], [4.037, 11.84, 12.997], [12.36, 11.661, 9.618], [1.081, 8.366, 0.381], [12.698, 13.844, 2.919], [12.958, 13.224, 11.538], [13.077, 1.183, 10.042], [1.315, 5.341, 2.344], [7.436, 11.033, 2.09], [7.607, 5.59, 9.047], [2.444, 13.726, 13.128]], "Ge": [[10.458, 3.088, 8.146], [13.586, 8.57, 5.06], [3.689, 12.715, 7.315], [10.101, 10.472, 9.672], [7.643, 11.732, 12.335], [6.902, 11.616, 5.604], [13.867, 4.766, 0.411], [6.895, 8.928, 0.875]], "Te": [[4.047, 2.679, 3.774], [0.325, 3.595, 4.004], [8.969, 1.623, 13.029], [7.316, 5.712, 3.133], [6.564, 1.654, 10.241], [0.792, 1.375, 2.415], [13.332, 6.927, 13.044], [10.358, 1.008, 9.846], [4.409, 11.644, 9.633], [12.179, 7.366, 3.214], [3.429, 3.935, 1.446], [7.942, 3.034, 1.247], [5.828, 13.855, 6.369], [1.038, 3.025, 12.87], [0.365, 12.706, 4.591], [9.656, 9.352, 7.312], [11.477, 10.669, 2.326], [4.821, 4.786, 5.36], [8.081, 12.169, 9.808], [5.881, 8.045, 6.144], [13.71, 7.001, 7.114], [5.999, 13.475, 13.364], [0.11, 10.545, 13.245], [11.103, 1.388, 4.293], [12.919, 2.955, 7.292], [10.218, 5.348, 9.35], [11.453, 4.017, 1.089], [2.125, 1.237, 9.973], [9.839, 11.975, 13.723], [12.554, 10.992, 5.747], [11.431, 13.262, 7.798], [11.087, 5.449, 4.829], [13.81, 4.587, 9.406], [8.83, 7.177, 1.204], [0.868, 10.62, 8.13], [7.136, 1.187, 3.155], [5.001, 3.611, 11.357], [7.029, 5.421, 11.62], [8.511, 2.569, 6.54], [2.869, 4.542, 7.362], [1.897, 0.647, 7.278], [4.12, 12.676, 3.101], [1.762, 9.02, 3.819], [4.803, 7.413, 1.553], [6.525, 9.404, 12.359], [10.7, 9.316, 13.707], [8.56, 6.631, 5.43], [3.024, 7.519, 9.639], [10.095, 8.307, 11.026], [11.561, 1.456, 0.085], [3.017, 10.331, 6.158], [3.311, 7.525, 13.24]]}}, "run_times": ["a learned potential's quench at 0.5 K/ps in LAMMPS, 4 melts to a run, 4 runs (400 atoms): 4,526 to 5,447 s each on 4 vCPUs (AMD EPYC, Intel Xeon).", "a learned potential's quench of 6 small cells in LAMMPS (81 atoms): 200 s on 4 vCPUs (AMD EPYC).", "r²SCAN-D3 relaxation, 6 runs (81 to 82 atoms): 174 to 308 s each on 16 vCPUs (AMD EPYC, Intel Xeon).", "r²SCAN-D3 single point, 6 runs (81 to 82 atoms): 12 to 28 s each on 16 vCPUs (AMD EPYC, Intel Xeon).", "HSE06 single point, 6 runs (81 to 82 atoms): 34 to 125 s each on 16 vCPUs (AMD EPYC, Intel Xeon)."]}